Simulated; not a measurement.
{"material": "C2/c Y₂MoO₆(100) on P2/c YTaO₄(001)", "family": "junctions of semiconductors and insulators", "design": {"substrate": "YTaO4", "film": "Y2MoO6", "fit": 1}, "method": "One abrupt interface between two stoichiometric slabs in vacuum, at 0 K, with the film strained to the substrate. Indices are on the axes of each space group's standard setting. Each crystal was relaxed beforehand in r²SCAN+rVV10 in VASP. The learned potential PET-MAD ranked its faces and endings, and with D3 chose the arrangement, and but for magnetic metals and some other magnets set the film's thinning and inner displacements and each slab's far face, which DFT holds as they are. r²SCAN+rVV10 in our DFT code (PAW, 480 eV, dipole correction) relaxed up to 6 Å on each side of the interface, and the same atoms of each slab alone, for up to three pairs of endings. The values are those of the pair with the highest work of separation less the cost of its two cuts, which is the potential's less what the bare slabs gain in DFT. Band edges are those of the unstrained bulk crystals in HSE06, plus any spin–orbit shift from r²SCAN in VASP, lined up by the atoms' potentials in each slab's middle, and followed to the interface along any field there.", "check_against_measurements": {"summary": "The valence offsets were compared with published measurements on 103 pairs, whatever face was measured, and the conduction offsets on 40, many of them derived from measured gaps. They were 0.91 and 0.93 eV off (root mean square). Half of the valence offsets were within 0.38 eV, but 19 missed by over 1 eV, and the worst by 3.9 eV. Sorted afterwards, those with a face that is said to be made neutral by a partly filled plane, or with a warning of a field, did no better than predicting no change, and those with a gap of over 6 eV were about 1.2 eV off. The work and the dipole are unchecked. About a fifth of the library was added after this comparison: most of its magnets, ordered alloys and semimetals, every crystal of over 24 atoms, and those with Pr, Nd or a noble gas.", "properties": {"valence offset": {"bar": "missed, with a mean error in a change of 0.92 eV, against a bar of 0.35 and 1.76 for predicting no change", "least_change_taken_as_resolved": "0.95 eV"}, "conduction offset": {"bar": "missed, with a mean error in a change of 0.70 eV, against a bar of 0.35 and 1.42 for predicting no change", "least_change_taken_as_resolved": "0.95 eV"}}}, "warnings": ["Only those faces of Y₂MoO₆ that have small cells were tried, so it may have one of lower energy.", "Nothing tests how far the two crystals would react in time, or whether this interface could be grown. Other faces, endings or oxygen contents can give very different values."], "caution": "Some of these results are doubtful; see the notes after them.", "substrate": {"formula": "YTaO4", "space_group": "P2/c", "lattice_lengths_A": [5.108, 5.432, 5.293], "face": "(001)", "cells_in_the_ending": 1, "outer_planes_before_relaxing": "O, O at 0.5 Å, YTa at 1.3 Å, O at 2.1 Å (the cut goes through a plane of O₂, and leaves it partly filled, with O)", "on_the_relaxed_bare_face": "each element's outermost atom lies at a depth of 0.0 Å for O, 1.1 Å for Ta and 1.1 Å for Y", "hse06_gap_eV": 5.63, "r2scan_rvv10_gap_without_spin_orbit_coupling_eV": 4.56, "spin_orbit_coupling_included": true, "bare_ionisation_energy_eV": 8.63, "bare_electron_affinity_eV": 3.0}, "film": {"formula": "Y2MoO6", "space_group": "C2/c", "lattice_lengths_A": [16.307, 10.98, 5.335], "face": "(100)", "cells_in_the_ending": 1, "outer_planes_before_relaxing": "O₄, Y₂Mo₂ at 1.1 Å, O₄ at 2.1 Å, O₄ at 2.5 Å", "on_the_relaxed_bare_face": "each element's outermost atom lies at a depth of 0.0 Å for O, 1.1 Å for Mo and 1.2 Å for Y", "note": "The lattice lengths are the unstrained crystal's, and the bare levels the strained film's.", "hse06_gap_eV": 3.33, "r2scan_rvv10_gap_without_spin_orbit_coupling_eV": 2.3, "spin_orbit_coupling_included": true, "bare_ionisation_energy_eV": 6.67, "bare_electron_affinity_eV": 3.34}, "fit": "1 cell of Y₂MoO₆(100) on 2 of YTaO₄(001), with [001] along [100], in 55.5 Å² and 192 atoms; the film is strained by −1.1% and −4.2% in the plane and +2.2% along its normal", "values": {"valence_offset_eV": 0.68, "conduction_offset_eV": -1.62, "work_of_separation_J_per_m2": 1.85, "shortest_distance_across_A": 1.9, "interface_dipole_eV": -1.28, "alignment": "straddling (type I), with the lower conduction edge in Y₂MoO₆ and the higher valence edge in Y₂MoO₆"}, "standard_errors": {}, "definitions": {"valence_offset_eV": "The film's valence edge less the substrate's.", "conduction_offset_eV": "The film's conduction edge less the substrate's.", "work_of_separation_J_per_m2": "The energy to part the interface into two relaxed slabs, with the film still strained.", "shortest_distance_across_A": "The shortest distance between an atom of the substrate and one of the film.", "interface_dipole_eV": "How far joining raises the film's levels against the substrate's, from where a common vacuum level puts them."}, "search": ["the learned potential PET-MAD, with D3's dispersion, relaxed 32 placings, and has a work of separation of 1.80 J/m² for this one", "YTaO₄ ends, before relaxing and in one cell of its face, in O, O at 0.5 Å, YTa at 1.3 Å, O at 2.1 Å (the cut goes through a plane of O₂, and leaves it partly filled, with O)", "Y₂MoO₆ ends, before relaxing and in one cell of its face, in O₄, Y₂Mo₂ at 1.1 Å, O₄ at 2.1 Å, O₄ at 2.5 Å"], "other_endings": [], "bonding": "shortest distance across 1.90 Å (Mo–O, the film's atom first); contacts within 1.17 times their covalent radii and 0.7 Å of both atoms' shortest: Mo–O 1.8 per nm² at 1.90 Å, O–Ta 3.6 per nm² at 2.12–2.44 Å, O–Y 7.2 per nm² at 2.20–2.37 Å, Y–O 5.4 per nm² at 2.24–2.46 Å", "structure": {"cell_A": [[5.108, 0.0, 0.0], [0.0, 10.863, 0.0], [0.0, 0.0, 56.0]], "symbols": "O O Y Ta O O O O Y Ta O O O O Y Ta O O O O Y Ta O O O O Y Ta O O O O Y Ta O O O O Y Ta O O O O Y Ta O O O O Y Ta O O O O Y Ta O O O O Y Ta O O O O Y Ta O O O O Y Ta O O O O Y Ta O O O O O O Y Y Mo Mo O O O O O O O O Y Y Y Y O O O O O O O O Mo Mo Y Y O O O O O O O O Y Y Mo Mo O O O O O O O O Y Y Y Y O O O O O O O O Mo Mo Y Y O O O O O O O O Y Y Mo Mo O O O O O O O O Y Y Y Y O O O O O O O O Mo Mo Y Y O O O O", "substrate_atoms": 84, "positions_from_the_learned_potential_A": [[0.2, 2.72, 7.16], [3.31, 0.32, 7.33], [1.83, 4.14, 8.25], [4.41, 1.51, 8.21], [0.62, 0.37, 8.96], [3.09, 2.47, 9.3], [0.45, 2.99, 9.77], [3.04, 5.03, 10.02], [1.64, 1.29, 10.85], [4.21, 3.82, 10.86], [0.25, 5.04, 11.67], [2.87, 3.03, 12.07], [0.13, 2.42, 12.29], [2.73, 0.44, 12.7], [1.35, 4.16, 13.49], [3.91, 1.66, 13.49], [5.09, 0.44, 14.29], [2.58, 2.38, 14.77], [4.94, 3.05, 14.85], [2.42, 4.99, 15.33], [1.05, 1.27, 16.12], [3.61, 3.77, 16.12], [4.79, 4.99, 16.92], [2.28, 3.05, 17.4], [4.64, 2.38, 17.48], [2.12, 0.44, 17.96], [0.75, 4.16, 18.75], [3.31, 1.66, 18.75], [4.49, 0.44, 19.55], [1.97, 2.39, 20.0], [4.33, 3.06, 20.12], [1.82, 4.99, 20.58], [0.5, 1.26, 21.4], [2.98, 3.78, 21.39], [4.13, 5.01, 22.22], [1.69, 3.04, 22.63], [4.06, 2.34, 22.74], [1.65, 0.4, 23.16], [0.15, 4.08, 23.93], [2.86, 1.54, 24.08], [4.0, 0.36, 24.85], [1.33, 2.18, 25.23], [0.2, 8.15, 7.16], [3.31, 5.75, 7.33], [1.83, 9.57, 8.25], [4.41, 6.94, 8.21], [0.62, 5.81, 8.96], [3.09, 7.9, 9.3], [0.45, 8.42, 9.77], [3.04, 10.46, 10.02], [1.64, 6.72, 10.85], [4.21, 9.25, 10.86], [0.25, 10.48, 11.67], [2.87, 8.46, 12.07], [0.13, 7.85, 12.29], [2.73, 5.88, 12.7], [1.35, 9.59, 13.49], [3.91, 7.09, 13.49], [5.09, 5.88, 14.29], [2.58, 7.81, 14.77], [4.94, 8.48, 14.85], [2.42, 10.42, 15.33], [1.05, 6.7, 16.12], [3.61, 9.21, 16.12], [4.79, 10.42, 16.92], [2.28, 8.48, 17.4], [4.64, 7.81, 17.48], [2.12, 5.88, 17.96], [0.75, 9.59, 18.75], [3.31, 7.09, 18.75], [4.49, 5.88, 19.55], [1.98, 7.81, 20.0], [4.35, 8.47, 20.13], [1.87, 10.43, 20.55], [0.45, 6.71, 21.39], [3.03, 9.23, 21.38], [4.25, 10.41, 22.16], [1.68, 8.45, 22.56], [4.06, 7.83, 22.82], [1.54, 5.81, 23.22], [0.24, 9.61, 24.01], [2.65, 7.09, 24.0], [3.64, 5.93, 25.1], [1.29, 7.78, 25.07], [3.21, 0.2, 48.84], [0.66, 0.85, 48.84], [1.41, 8.88, 48.82], [3.97, 3.03, 48.83], [0.04, 7.46, 47.63], [2.6, 4.45, 47.63], [2.32, 10.04, 47.81], [4.87, 1.87, 47.8], [3.61, 9.03, 46.99], [1.06, 2.88, 46.99], [3.67, 6.15, 46.78], [1.12, 5.76, 46.79], [1.56, 0.12, 46.44], [4.11, 0.92, 46.44], [0.99, 8.44, 46.12], [3.55, 3.46, 46.12], [5.0, 4.77, 45.16], [2.44, 7.13, 45.16], [4.94, 9.99, 45.17], [2.39, 1.92, 45.17], [1.16, 3.38, 44.01], [3.72, 8.52, 44.01], [0.7, 0.84, 43.87], [3.26, 0.2, 43.87], [3.67, 5.75, 43.75], [1.12, 6.16, 43.75], [3.77, 2.9, 43.45], [1.21, 9.01, 43.45], [0.05, 2.03, 42.71], [2.61, 9.87, 42.72], [2.26, 4.67, 42.5], [4.82, 7.23, 42.5], [1.26, 2.73, 41.55], [3.81, 9.17, 41.55], [4.35, 1.07, 41.43], [1.8, 10.83, 41.43], [0.58, 5.41, 40.97], [3.14, 6.49, 40.97], [3.68, 3.74, 40.85], [1.12, 8.16, 40.85], [2.67, 1.8, 39.9], [0.12, 10.1, 39.9], [4.88, 4.44, 39.68], [2.33, 7.46, 39.69], [1.17, 3.58, 38.95], [3.72, 8.33, 38.95], [1.28, 0.73, 38.69], [3.83, 0.31, 38.69], [4.23, 5.61, 38.5], [1.68, 6.29, 38.5], [3.77, 3.09, 38.41], [1.21, 8.82, 38.4], [2.52, 10.22, 37.24], [5.08, 1.69, 37.24], [2.52, 4.49, 37.24], [5.08, 7.42, 37.24], [3.83, 8.82, 36.08], [1.28, 3.09, 36.08], [3.36, 6.29, 35.98], [0.81, 5.61, 35.98], [1.21, 0.31, 35.8], [3.77, 0.73, 35.8], [1.32, 8.33, 35.54], [3.88, 3.57, 35.54], [2.71, 7.46, 34.79], [0.16, 4.44, 34.8], [4.93, 10.1, 34.58], [2.37, 1.8, 34.58], [3.92, 8.16, 33.64], [1.37, 3.74, 33.63], [1.91, 6.5, 33.51], [4.46, 5.4, 33.51], [3.25, 10.84, 33.05], [0.69, 1.06, 33.05], [1.23, 9.18, 32.93], [3.79, 2.73, 32.93], [0.23, 7.23, 31.98], [2.78, 4.67, 31.99], [2.44, 9.87, 31.77], [4.99, 2.03, 31.77], [3.8, 8.98, 30.99], [1.26, 2.91, 30.99], [3.96, 6.12, 30.8], [1.41, 5.77, 30.81], [1.81, 0.19, 30.56], [4.39, 0.83, 30.56], [1.27, 8.57, 30.49], [3.85, 3.34, 30.53], [0.12, 4.76, 29.4], [2.65, 7.16, 29.38], [0.08, 9.92, 29.23], [2.69, 1.92, 29.33], [1.42, 3.25, 28.08], [4.01, 8.51, 28.09], [0.52, 0.98, 27.55], [3.25, 0.12, 27.89], [3.91, 5.79, 28.06], [1.41, 6.06, 28.02], [3.96, 3.04, 27.86], [1.48, 8.8, 27.75], [0.24, 2.52, 26.74], [2.76, 9.65, 26.79], [2.72, 4.61, 26.76], [5.1, 7.04, 26.75], [0.63, 4.47, 26.03], [3.77, 8.66, 25.52], [3.83, 2.94, 25.36], [1.63, 10.37, 25.68]], "relaxed_positions_A": [[0.2, 2.72, 7.16], [3.31, 0.32, 7.33], [1.83, 4.14, 8.25], [4.41, 1.51, 8.21], [0.62, 0.37, 8.96], [3.09, 2.47, 9.3], [0.45, 2.99, 9.77], [3.04, 5.03, 10.02], [1.64, 1.29, 10.85], [4.21, 3.82, 10.86], [0.25, 5.04, 11.67], [2.87, 3.03, 12.07], [0.13, 2.42, 12.29], [2.73, 0.44, 12.7], [1.35, 4.16, 13.49], [3.91, 1.66, 13.49], [5.09, 0.44, 14.29], [2.58, 2.38, 14.77], [4.94, 3.05, 14.85], [2.42, 4.99, 15.33], [1.05, 1.27, 16.12], [3.61, 3.77, 16.12], [4.79, 4.99, 16.92], [2.28, 3.05, 17.4], [4.64, 2.38, 17.48], [2.12, 0.44, 17.96], [0.75, 4.16, 18.75], [3.31, 1.66, 18.75], [4.49, 0.44, 19.55], [1.97, 2.39, 20.01], [4.33, 3.06, 20.13], [1.81, 4.99, 20.59], [0.49, 1.26, 21.39], [2.97, 3.77, 21.39], [4.12, 5.02, 22.22], [1.68, 3.03, 22.64], [4.06, 2.34, 22.74], [1.64, 0.4, 23.18], [0.13, 4.08, 23.92], [2.86, 1.54, 24.09], [3.98, 0.35, 24.88], [1.34, 2.18, 25.25], [0.2, 8.15, 7.16], [3.31, 5.75, 7.33], [1.83, 9.57, 8.25], [4.41, 6.94, 8.21], [0.62, 5.81, 8.96], [3.09, 7.9, 9.3], [0.45, 8.42, 9.77], [3.04, 10.46, 10.02], [1.64, 6.72, 10.85], [4.21, 9.25, 10.86], [0.25, 10.48, 11.67], [2.87, 8.46, 12.07], [0.13, 7.85, 12.29], [2.73, 5.88, 12.7], [1.35, 9.59, 13.49], [3.91, 7.09, 13.49], [5.09, 5.88, 14.29], [2.58, 7.81, 14.77], [4.94, 8.48, 14.85], [2.42, 10.42, 15.33], [1.05, 6.7, 16.12], [3.61, 9.21, 16.12], [4.79, 10.42, 16.92], [2.28, 8.48, 17.4], [4.64, 7.81, 17.48], [2.12, 5.88, 17.96], [0.75, 9.59, 18.75], [3.31, 7.09, 18.75], [4.49, 5.88, 19.55], [1.98, 7.81, 20.01], [4.35, 8.48, 20.13], [1.86, 10.43, 20.56], [0.44, 6.71, 21.38], [3.03, 9.23, 21.38], [4.23, 10.42, 22.17], [1.66, 8.45, 22.56], [4.05, 7.83, 22.81], [1.52, 5.82, 23.22], [0.22, 9.61, 24.0], [2.63, 7.1, 23.99], [3.63, 5.93, 25.08], [1.29, 7.8, 25.08], [3.18, 0.2, 48.81], [0.63, 0.85, 48.81], [1.39, 8.88, 48.79], [3.94, 3.03, 48.8], [0.02, 7.46, 47.6], [2.57, 4.45, 47.6], [2.29, 10.04, 47.78], [4.84, 1.87, 47.78], [3.58, 9.03, 46.96], [1.03, 2.88, 46.96], [3.64, 6.15, 46.75], [1.09, 5.76, 46.76], [1.53, 0.13, 46.41], [4.09, 0.92, 46.41], [0.96, 8.44, 46.09], [3.52, 3.46, 46.1], [4.97, 4.77, 45.13], [2.42, 7.13, 45.13], [4.91, 9.99, 45.14], [2.36, 1.92, 45.14], [1.14, 3.38, 43.98], [3.69, 8.53, 43.98], [0.68, 0.84, 43.84], [3.23, 0.2, 43.85], [3.64, 5.75, 43.72], [1.09, 6.16, 43.72], [3.74, 2.9, 43.42], [1.18, 9.01, 43.42], [0.02, 2.03, 42.68], [2.58, 9.87, 42.69], [2.23, 4.67, 42.47], [4.79, 7.23, 42.47], [1.23, 2.73, 41.53], [3.79, 9.18, 41.52], [4.33, 1.07, 41.4], [1.77, 10.83, 41.4], [0.56, 5.41, 40.94], [3.11, 6.5, 40.94], [3.65, 3.75, 40.82], [1.1, 8.16, 40.82], [2.65, 1.8, 39.87], [0.09, 10.1, 39.87], [4.86, 4.44, 39.66], [2.3, 7.46, 39.66], [1.15, 3.58, 38.92], [3.69, 8.33, 38.92], [1.25, 0.73, 38.66], [3.81, 0.31, 38.66], [4.21, 5.62, 38.47], [1.65, 6.29, 38.47], [3.74, 3.09, 38.38], [1.18, 8.82, 38.38], [2.5, 10.22, 37.21], [5.05, 1.69, 37.21], [2.5, 4.49, 37.21], [5.05, 7.42, 37.21], [3.81, 8.82, 36.05], [1.25, 3.09, 36.05], [3.34, 6.29, 35.95], [0.78, 5.62, 35.95], [1.18, 0.31, 35.77], [3.74, 0.73, 35.77], [1.3, 8.33, 35.51], [3.85, 3.58, 35.51], [2.69, 7.46, 34.76], [0.14, 4.44, 34.77], [4.9, 10.1, 34.55], [2.35, 1.8, 34.55], [3.9, 8.16, 33.61], [1.34, 3.74, 33.6], [1.88, 6.5, 33.48], [4.44, 5.4, 33.48], [3.22, 10.84, 33.02], [0.67, 1.06, 33.02], [1.21, 9.18, 32.9], [3.76, 2.73, 32.9], [0.2, 7.24, 31.96], [2.76, 4.67, 31.96], [2.41, 9.88, 31.74], [4.97, 2.03, 31.74], [3.77, 8.98, 30.97], [1.22, 2.93, 30.97], [3.94, 6.12, 30.78], [1.39, 5.79, 30.78], [1.78, 0.2, 30.54], [4.35, 0.82, 30.55], [1.25, 8.57, 30.47], [3.82, 3.33, 30.5], [0.1, 4.76, 29.38], [2.64, 7.17, 29.35], [0.06, 9.95, 29.2], [2.66, 1.91, 29.29], [1.41, 3.28, 28.07], [4.01, 8.51, 28.07], [0.56, 1.02, 27.63], [3.26, 0.11, 27.88], [3.88, 5.79, 28.04], [1.39, 6.06, 28.0], [3.95, 3.04, 27.85], [1.48, 8.8, 27.75], [0.23, 2.53, 26.75], [2.74, 9.65, 26.77], [2.7, 4.61, 26.74], [5.08, 7.04, 26.73], [0.59, 4.47, 26.04], [3.75, 8.66, 25.49], [3.82, 2.94, 25.35], [1.59, 10.37, 25.69]], "largest_force_eV_per_A": 0.035}, "notes_on_the_results": {"warnings": ["YTaO₄'s bare levels, and so the dipole, are those of its partly filled plane, and may be far from a real surface's. So may the line-up, where the crystals hardly bond.", "In the slab of Y₂MoO₆, the elements' potentials have shifted from the bulk's by amounts that differ by 0.27 eV, and their mean places its edges.", "The joined cell has rearranged, moving an atom of O in Y₂MoO₆ by 2.0 Å, and another search could end elsewhere."]}, "run_times": ["structure search with the learned potential PET-MAD and D3 (192 atoms): 583 s on 16 vCPUs (AMD EPYC).", "r²SCAN+rVV10 potentials and edges of a bulk crystal in our DFT code, 2 runs (12 to 36 atoms): 4 to 29 s each on 16 vCPUs (AMD EPYC, Intel Xeon).", "HSE06 band edges of a bulk crystal in our DFT code (12 atoms): 12 s on 16 vCPUs (AMD EPYC).", "HSE06 band edges of a bulk crystal in our DFT code (36 atoms): 14 s on 60 vCPUs (AMD EPYC).", "r²SCAN+rVV10 relaxation of a slab in our DFT code, 3 runs (84 to 192 atoms): 71 to 869 s each on 16 vCPUs (Intel Xeon).", "r²SCAN+rVV10 single point of a slab in our DFT code, 3 runs (84 to 192 atoms): 46 to 144 s each on 16 vCPUs (Intel Xeon)."]}